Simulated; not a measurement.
{"series": "A free film of rutile (P4₂/mnm) GeO2 with (101) faces, 6 layers of cations thick, in a 2×1 cell, at its crystal's own lattice, with n × (HF taken up) on each face of the cell", "what_changes": "the number n", "about": "These values are gathered from the members' own records, and the series may have further members that aren't given here. A pair of members is compared in the methods that have both. The methods disagree on it if two put it in opposite orders, each by more than any stated margin, and it's otherwise too close to tell if one is within that margin. Signs are counted likewise. A percentage is null where the mean size is within the margin. Agreement between methods doesn't show that they're right.", "quantities": [{"quantity": "the mean surface energy of its two faces, against free HF at 0 K, in J/m²", "methods_and_checks": ["Single points, in VASP unless another code is named, on r²SCAN+rVV10 structures that the learned potential PET-MAD searched, at 0 K with static nuclei. One-shot HSE06 is HSE06's energy and levels on r²SCAN+rVV10's orbitals, without self-consistency. It hasn't been checked against measurements. A search with twice the effort, from another seed, found a lower form, by over 0.02 J/m², in 3 of 34 films with an ending or moved ions that keep their phase. The largest gain was 0.09 J/m², or 8% of their mean surface energy. The records give the forms so found, but a film with no such start may have missed as much."], "members": [{"member": "n = 2", "r²SCAN+rVV10": 0.586, "r²SCAN": 0.415, "PBEsol": 0.355, "LDA": 0.371, "one-shot HSE06": 0.43}, {"member": "n = 5", "note": "Some of its molecules are on no cation, and its levels depend on how those are turned, so they aren't compared.", "r²SCAN+rVV10": -0.958, "r²SCAN": -1.008, "PBEsol": -0.933, "LDA": -1.321, "one-shot HSE06": -0.812}], "agreement": {"margin": 0.02, "all methods": {"on_each_member's_sign": {"agree": 2, "disagree": 0}, "on_each_pair's_order": {"agree": 1, "disagree": 0}}, "r²SCAN against r²SCAN+rVV10": {"on_each_member's_sign": {"agree": 2, "disagree": 0}, "on_each_pair's_order": {"agree": 1, "disagree": 0}, "mean_difference": -0.111, "mean_absolute_difference_as_percent_of_the_mean_size": 14.3, "mean_absolute_difference_in_changes_between_members_as_percent_of_their_mean_size": 7.8}, "PBEsol against r²SCAN+rVV10": {"on_each_member's_sign": {"agree": 2, "disagree": 0}, "on_each_pair's_order": {"agree": 1, "disagree": 0}, "mean_difference": -0.103, "mean_absolute_difference_as_percent_of_the_mean_size": 16.6, "mean_absolute_difference_in_changes_between_members_as_percent_of_their_mean_size": 16.6}, "LDA against r²SCAN+rVV10": {"on_each_member's_sign": {"agree": 2, "disagree": 0}, "on_each_pair's_order": {"agree": 1, "disagree": 0}, "mean_difference": -0.289, "mean_absolute_difference_as_percent_of_the_mean_size": 37.4, "mean_absolute_difference_in_changes_between_members_as_percent_of_their_mean_size": 9.6}, "one-shot HSE06 against r²SCAN+rVV10": {"on_each_member's_sign": {"agree": 2, "disagree": 0}, "on_each_pair's_order": {"agree": 1, "disagree": 0}, "mean_difference": -0.005, "mean_absolute_difference_as_percent_of_the_mean_size": 19.6, "mean_absolute_difference_in_changes_between_members_as_percent_of_their_mean_size": 19.6}}}, {"quantity": "the film's energy over the compound's usual crystal, against free HF at 0 K, in meV per cation", "methods_and_checks": ["Single points, in VASP unless another code is named, on r²SCAN+rVV10 structures that the learned potential PET-MAD searched, at 0 K with static nuclei. One-shot HSE06 is HSE06's energy and levels on r²SCAN+rVV10's orbitals, without self-consistency. It hasn't been checked against measurements. A search with twice the effort, from another seed, found a lower form, by over 0.02 J/m², in 3 of 34 films with an ending or moved ions that keep their phase. The largest gain was 0.09 J/m², or 8% of their mean surface energy. The records give the forms so found, but a film with no such start may have missed as much."], "members": [{"member": "n = 2", "r²SCAN+rVV10": 141.2, "r²SCAN": 99.9, "PBEsol": 85.4, "LDA": 89.3, "one-shot HSE06": 103.7}, {"member": "n = 5", "note": "Some of its molecules are on no cation, and its levels depend on how those are turned, so they aren't compared.", "r²SCAN+rVV10": -230.8, "r²SCAN": -242.8, "PBEsol": -224.8, "LDA": -318.4, "one-shot HSE06": -195.6}], "agreement": {"margin": 3.0, "all methods": {"on_each_member's_sign": {"agree": 2, "disagree": 0}, "on_each_pair's_order": {"agree": 1, "disagree": 0}}, "r²SCAN against r²SCAN+rVV10": {"on_each_member's_sign": {"agree": 2, "disagree": 0}, "on_each_pair's_order": {"agree": 1, "disagree": 0}, "mean_difference": -26.6, "mean_absolute_difference_as_percent_of_the_mean_size": 14.3, "mean_absolute_difference_in_changes_between_members_as_percent_of_their_mean_size": 7.9}, "PBEsol against r²SCAN+rVV10": {"on_each_member's_sign": {"agree": 2, "disagree": 0}, "on_each_pair's_order": {"agree": 1, "disagree": 0}, "mean_difference": -24.9, "mean_absolute_difference_as_percent_of_the_mean_size": 16.6, "mean_absolute_difference_in_changes_between_members_as_percent_of_their_mean_size": 16.6}, "LDA against r²SCAN+rVV10": {"on_each_member's_sign": {"agree": 2, "disagree": 0}, "on_each_pair's_order": {"agree": 1, "disagree": 0}, "mean_difference": -69.7, "mean_absolute_difference_as_percent_of_the_mean_size": 37.5, "mean_absolute_difference_in_changes_between_members_as_percent_of_their_mean_size": 9.6}, "one-shot HSE06 against r²SCAN+rVV10": {"on_each_member's_sign": {"agree": 2, "disagree": 0}, "on_each_pair's_order": {"agree": 1, "disagree": 0}, "mean_difference": -1.15, "mean_absolute_difference_as_percent_of_the_mean_size": 19.5, "mean_absolute_difference_in_changes_between_members_as_percent_of_their_mean_size": 19.5}}}, {"quantity": "the energy of the change from the bare film, against free HF at 0 K, in eV for each (HF taken up)", "methods_and_checks": ["Single points, in VASP unless another code is named, on r²SCAN+rVV10 structures that the learned potential PET-MAD searched, at 0 K with static nuclei. One-shot HSE06 is HSE06's energy and levels on r²SCAN+rVV10's orbitals, without self-consistency. It hasn't been checked against measurements. A search with twice the effort, from another seed, found a lower form, by over 0.02 J/m², in 3 of 34 films with an ending or moved ions that keep their phase. The largest gain was 0.09 J/m², or 8% of their mean surface energy. The records give the forms so found, but a film with no such start may have missed as much."], "members": [{"member": "n = 2", "r²SCAN+rVV10": -2.137, "r²SCAN": -1.99, "PBEsol": -1.811, "LDA": -2.274, "one-shot HSE06": -1.694}, {"member": "n = 5", "note": "Some of its molecules are on no cation, and its levels depend on how those are turned, so they aren't compared.", "r²SCAN+rVV10": -1.748, "r²SCAN": -1.619, "PBEsol": -1.469, "LDA": -1.888, "one-shot HSE06": -1.396}], "agreement": {"margin": 0.03, "all methods": {"on_each_member's_sign": {"agree": 2, "disagree": 0}, "on_each_pair's_order": {"agree": 1, "disagree": 0}}, "r²SCAN against r²SCAN+rVV10": {"on_each_member's_sign": {"agree": 2, "disagree": 0}, "on_each_pair's_order": {"agree": 1, "disagree": 0}, "mean_difference": 0.138, "mean_absolute_difference_as_percent_of_the_mean_size": 7.1, "mean_absolute_difference_in_changes_between_members_as_percent_of_their_mean_size": 4.6}, "PBEsol against r²SCAN+rVV10": {"on_each_member's_sign": {"agree": 2, "disagree": 0}, "on_each_pair's_order": {"agree": 1, "disagree": 0}, "mean_difference": 0.302, "mean_absolute_difference_as_percent_of_the_mean_size": 15.6, "mean_absolute_difference_in_changes_between_members_as_percent_of_their_mean_size": 12.1}, "LDA against r²SCAN+rVV10": {"on_each_member's_sign": {"agree": 2, "disagree": 0}, "on_each_pair's_order": {"agree": 1, "disagree": 0}, "mean_difference": -0.138, "mean_absolute_difference_as_percent_of_the_mean_size": 7.1, "mean_absolute_difference_in_changes_between_members_as_percent_of_their_mean_size": 0.8}, "one-shot HSE06 against r²SCAN+rVV10": {"on_each_member's_sign": {"agree": 2, "disagree": 0}, "on_each_pair's_order": {"agree": 1, "disagree": 0}, "mean_difference": 0.398, "mean_absolute_difference_as_percent_of_the_mean_size": 20.5, "mean_absolute_difference_in_changes_between_members_as_percent_of_their_mean_size": 23.4}}}, {"quantity": "the mean surface stress, in N/m", "methods_and_checks": ["Single points, in VASP unless another code is named, on r²SCAN+rVV10 structures that the learned potential PET-MAD searched, at 0 K with static nuclei. One-shot HSE06 is HSE06's energy and levels on r²SCAN+rVV10's orbitals, without self-consistency. It hasn't been checked against measurements. A search with twice the effort, from another seed, found a lower form, by over 0.02 J/m², in 3 of 34 films with an ending or moved ions that keep their phase. The largest gain was 0.09 J/m², or 8% of their mean surface energy. The records give the forms so found, but a film with no such start may have missed as much."], "members": [{"member": "n = 2", "r²SCAN+rVV10": 1.86}, {"member": "n = 5", "note": "Some of its molecules are on no cation, and its levels depend on how those are turned, so they aren't compared.", "r²SCAN+rVV10": -1.49}]}]}